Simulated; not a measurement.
{"formula": "Au3O2(CO3)2", "space_group": "P2_1/c", "property": "orbital make-up of the electronic states", "method": {"name": "r²SCAN, with Löwdin's projections of the states", "program": "our DFT code", "known_error": "In our tests on 61 crystals, our DFT code and VASP agreed within 0.05 eV on a centre and 1 point on a share nine times in ten, but another choice of orbitals often changes a share by 10 to 60% of itself, and typically moves a centre by 0.1 eV, or by 0.3 for an early metal's d and 0.7 for a metal's p."}, "notes": ["Our DFT code projects the states on free atoms' orbitals, made orthogonal by Löwdin's method, and our own script averages over energy, so counts and shares are approximate.", "A shell's centre is the mean energy of the middle 80% of its filled states, over all its element's atoms, and its marks are the means around their 10% and 90% points. Its count includes its share of the bonds, so a formally empty shell has one too.", "What a shell has below the lowest energy that is counted, as in the 2s bands of N, O and F, is left out, so its count can be short.", "Energies are from the valence-band top, and states are counted down to −12 eV. A shell may have gaps between its marks, so its centre is a mean and needn't be a level. Weight in a distant band can pull a mark far out, and the centre too.", "The shares of the highest filled and the lowest empty state are means over any states that are degenerate with them. Those within 0.3 eV can differ, since a flatter band nearby can outweigh that state.", "The rest of the states lies in shells that aren't named, such as most elements' outer s, or in no orbital, as between the atoms. Most metals' empty p shells aren't projected on, so their neighbours' counts and shares take in part of that weight.", "These states are calculated without spin–orbit coupling, which would split Au 5d.", "The remaining notes are on the crystal's structure and ground state.", "r²SCAN can choose the wrong magnetic order, or give one to a crystal that really has none."], "caution": "The crystal's structure or ground state is in some doubt; see the notes after the results.", "structure": {"cell": {"a": 5, "b": 6.143, "c": 11.555, "beta": 90.97}, "sites": [["Au", "2a", 0, 0, 0], ["Au", "4e", 0.2435, 0.0147, 0.5914], ["C", "4e", 0.3323, 0.6655, 0.3183], ["O", "4e", 0.0643, 0.1854, 0.4609], ["O", "4e", 0.1132, 0.5585, 0.3358], ["O", "4e", 0.418, 0.6846, 0.2156], ["O", "4e", 0.4573, 0.7512, 0.9049]], "relaxed_in": "r²SCAN", "starting_structure": "a guess, made by putting other elements into another crystal's structure, and relaxing or resizing it with learned potentials"}, "values": {"filled_shells": {"Au 5d": {"electrons_per_atom": 9.0, "centre_eV": -4.35, "lower_mark_eV": -7.6, "upper_mark_eV": -2.2}, "C 2p": {"electrons_per_atom": 1.4, "centre_eV": -7.88, "lower_mark_eV": -9.2, "upper_mark_eV": -5.3}, "O 2p": {"electrons_per_atom": 4.7, "centre_eV": -5.17, "lower_mark_eV": -9.4, "upper_mark_eV": -2.2}}, "shares_within_0.3_eV_of_the_valence_band_top_percent": {"Au 5d": 46, "O 2p": 45, "C 2p": 1, "the rest": 8}, "shares_within_0.3_eV_of_the_conduction_band_bottom_percent": {"Au 5d": 48, "O 2p": 43, "C 2p": 1, "the rest": 8}, "shares_of_the_highest_filled_state_percent": {"O 2p": 48, "Au 5d": 44, "the rest": 8}, "shares_of_the_lowest_empty_state_percent": {"Au 5d": 49, "O 2p": 41, "C 2p": 1, "the rest": 9}}, "ground_state": {"method": "r²SCAN", "program": "our DFT code", "energy_above_hull_meV_per_atom": 30, "magnetic_order": "antiferromagnetic"}, "notes_on_the_results": {"notes": ["The remaining notes are on the crystal's structure and ground state.", "The ground state's band edges weren't searched for again with spin–orbit coupling, so its gap with that may be too wide.", "In r²SCAN, a gap as narrow as this crystal's is often half the real one, or less."]}, "run_times": {"this_property": ["Our DFT code, r²SCAN single point with density of states (52 atoms, 48 k-points, 245-point k-mesh for the density of states, spin-polarised): 8.7 min on 16 vCPUs (AMD EPYC)."]}}